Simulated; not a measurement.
{"formula": "Ac3BiSn4O14", "space_group": "R-3m", "property": "effective masses", "method": {"name": "r²SCAN without spin–orbit coupling or phonons, as the bare bands' conductivity masses, averaged over each edge's carriers at 300 K", "program": "The DFT code and BoltzTraP2 26.3.1"}, "notes": ["A carrier's mass is the harmonic mean over directions.", "The distance to the next band is the least at one k-point, among the states within 0.1 eV of the edge.", "Spin–orbit coupling on its heavy atoms can change the masses markedly.", "Coordinates of k are in the reciprocal axes of the conventional cell."], "caution": "Some of these results are doubtful; see the notes after them.", "values": {"electron_mass_mₑ": 0.46, "electron_masses_by_direction_mₑ": {"in the ab plane": 0.53, "along c": 0.37}, "electron_density_of_states_mass_mₑ": 0.45, "effective_density_of_conduction_states_at_300_K_per_cm3": 7.7e+18, "conduction_bottom_at": "Γ", "distance_to_the_next_conduction_band_eV": 1.53, "hole_mass_mₑ": 3.0, "hole_masses_by_direction_mₑ": {"in the ab plane": 3.2, "along c": 2.7}, "hole_density_of_states_mass_mₑ": 10, "effective_density_of_valence_states_at_300_K_per_cm3": 7.9e+20, "valence_top_at": "near k = (0.22, 0.5, 0.56)", "distance_to_the_next_valence_band_eV": 0.13}, "structure": {"cell": {"a": 7.692, "c": 18.709}, "sites": [["Bi", "3a", 0, 0, 0], ["Ac", "9d", 0.5, 0, 0.5], ["Sn", "3b", 0, 0, 0.5], ["Sn", "9e", 0.5, 0, 0], ["O", "6c", 0, 0, 0.1201], ["O", "18h", 0.1347, 0.8653, 0.4425], ["O", "18h", 0.1352, 0.8648, 0.6915]], "relaxed_in": "r²SCAN", "starting_structure": "a guess, made by putting other elements into another crystal's structure, and relaxing or resizing it with learned potentials"}, "ground_state": {"method": "r²SCAN", "program": "dft", "energy_above_hull_meV_per_atom": 0, "magnetic_order": "none"}, "notes_on_the_results": {"notes": ["The remaining notes are on the crystal's structure and ground state.", "Without spin–orbit coupling, a wide gap in r²SCAN of an oxide of Bi is typically within about 10% of the measured edge of absorption."], "on_the_method": {"known_error": "We have no test on bands as narrow as its holes', whose masses depend strongly on the functional, and whose real carriers often hop as small polarons, while in our tests the electrons' masses of 12 semiconductors were 8% off HSE06's."}}, "run_times": {"this_property": ["r²SCAN single point with band energies, 5 runs (22 atoms, 3×3×3 k-mesh): from 11 s (bands at 32 k-points) to 86 s (bands at 320 k-points) on 16 vCPUs, summing to 5.0 min.", "r²SCAN single point with band energies, 2 runs (22 atoms, 3×3×3 k-mesh): 23 s (bands at 1 k-point) and 42 s (bands at 22 k-points) on 4 vCPUs (Intel Xeon).", "BoltzTraP2, band interpolation and Boltzmann transport (22 atoms, 7 bands, 469 irreducible k-points): 15 s on 4 vCPUs (AMD EPYC).", "Together these used 85 vCPU-minutes."]}}